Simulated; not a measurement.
{"formula": "YSbOSe2", "space_group": "P4/nmm", "property": "plasma frequency and Fermi velocity", "method": {"name": "r²SCAN+rVV10", "program": "The DFT code and BoltzTraP2 26.3.1", "known_error": "In our tests on 28 metals, its plasma frequencies missed the measured ones by 13% in the median and were mostly too high, most of all in the magnets Fe and FeSn, at 1.7 and 2.6 times the measured."}, "notes": ["The remaining notes are on the crystal's structure and ground state.", "The ground state's two gaps alone don't show whether spin–orbit coupling has inverted the bands."], "caution": "Some of these results are doubtful; see the notes after them.", "values": {"plasma_frequency_eV": null, "rms_fermi_velocity_1e5_m_per_s": null, "resistivity_times_mean_free_path_1e-16_ohm_m2": null}, "structure": {"origin_choice": 2, "cell": {"a": 3.947, "c": 14.319}, "sites": [["Y", "2c", 0.25, 0.25, 0.0765], ["Sb", "2c", 0.25, 0.25, 0.6382], ["O", "2a", 0.75, 0.25, 0], ["Se", "2c", 0.25, 0.25, 0.3907], ["Se", "2c", 0.25, 0.25, 0.816]], "relaxed_in": "r²SCAN+rVV10", "starting_structure": "a guess, made by putting other elements into a structure that a learned potential had relaxed, and scaling its cell"}, "ground_state": {"method": "r²SCAN+rVV10", "program": "dft", "energy_above_hull_meV_per_atom": 26, "magnetic_order": "none"}, "notes_on_the_results": {"notes": ["The sums over the Fermi surface are at 300 K, without spin–orbit coupling. The plasma frequency is Drude's, unscreened. All electrons are taken to have one mean free path λ, which isn't calculated. Correlations that make electrons heavier are left out. The figures below failed a check, so they are only a guide, and aren't given as values.", "The plasma frequency is 0.82 eV in the ab plane and 0.06 along c, with a root mean square of 0.67. The root-mean-square velocity is 5.97 × 10⁵ m/s. On their own k-mesh, these sums have 0.011 states per eV and atom at the Fermi level.", "The resistivity times λ is 485 × 10⁻¹⁶ Ω m² in the ab plane and 61000 along c, with a harmonic mean of 724. A product of over 999 isn't given as a value, since it is only rough, and the k-mesh's noise can make it far too low.", "With under 0.02 states per eV and atom at the Fermi level the sums are unsure, since the k-meshes may miss or misjudge such small pockets of carriers. The valence and conduction bands overlap by next to nothing, if at all, so the number of carriers depends strongly on the temperature.", "These figures aren't settled: between the two densest k-meshes that were used, the lowest, the middle and the highest plasma frequency differ by 0.01, 0.07 and 0.07 eV, and their root mean square by 9%.", "A plasma frequency under 0.2 eV may be mostly the k-mesh's noise.", "A check of the slopes at some points suggests that the interpolation makes the plasma frequency about 3% too low.", "The remaining notes are on the crystal's structure and ground state.", "The ground state's bands, in r²SCAN+rVV10, touch or overlap only slightly, and that functional can close a real gap."]}, "run_times": {"this_property": ["r²SCAN+rVV10 single point with band energies (10 atoms, 128 k-points, bands at 45 k-points): 17 s on 4 vCPUs (AMD EPYC).", "r²SCAN+rVV10 single point with band energies, 20 runs (10 atoms, 128 k-points): from 12 s (bands at 320 k-points) to 64 s (bands at 1,615 k-points) on 16 vCPUs (AMD EPYC), summing to 11 min.", "BoltzTraP2, band interpolation and Boltzmann transport, 5 runs (10 atoms): from 3 s (5 bands, 45 irreducible k-points) to 18 s (6 bands, 1,500 irreducible k-points) on 4 vCPUs (Intel Xeon), summing to 34 s.", "BoltzTraP2, band interpolation and Boltzmann transport, 2 runs (10 atoms, 6 bands): 80 s (4,165 irreducible k-points) and 9.8 min (11,305 irreducible k-points) on 32 vCPUs.", "Together these used 9.0 vCPU-hours."]}}